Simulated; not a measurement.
{"title": "Ordered monolayers of R–COOH (R = pentafluorophenyl) on bare Al(111)", "method": "Plane-wave PAW DFT in VASP 6.6.1, at 0 K with no vibrations. rev-vdW-DF2 relaxed the structures, and r²SCAN+rVV10, optB88-vdW and BEEF-vdW are single points on those. The three vdW-DFs use VASP's recommended PAW datasets at 500 eV, and r²SCAN+rVV10 harder ones at 600 eV. The single points have real-space projectors, a dipole correction and on a metal a finer mesh of k-points than the relaxations. Smearing is Gaussian, of 0.15 eV on a metal and otherwise 0.03, and energies are extrapolated to none. At each density, rigid molecules with extended chains were packed from random starts, the learned potential PET-MAD-S with D3 relaxed and varied the best of those, and DFT relaxed the lowest few. The free molecule is the lowest of up to four conformers, with its chain extended.", "known_errors": "This kind of calculation missed our marks against measured monolayers, each of which was compared at its measured density, or else at the one with the lowest energy per molecule. For 33 layers the change of work function was off by 0.5 to 0.6 eV (69 to 87%, by the functional), mostly too negative, which is about as poor as guessing one value. Only 8 of those were measured from a clean face, and there rev-vdW-DF2 was off by 0.4 eV (56%). The tilts of 22 were off by 23° (109%), mostly too large. The thicknesses of 13 were off by 18%, and the densities of 18 by 19%, both mostly too small. The energies are unchecked. A second, harder search of 55 random layers found a packing over 0.1 eV lower for 3 of them, by up to 0.3 eV (16%). It moved their changes of work function, which depend strongly on the packing, by about 0.14 eV (12%) on average, and by up to 1.6 eV. Finer k-points moved 16 layers' energies by at most 0.02 eV (0.3% on average). The layer is a perfect crystal with at most three molecules in its cell, on a flat face. So small a cell can space the heads unevenly, which overstates a layer's crowding. A real layer has disordered chains, domains and pinholes, and may rebuild the face, as thiolates do on Cu, Ag and Au by binding adatoms. The search started from the stated form of the head, with acidic protons free to move, so another form may be lower. No barrier to forming the layer, or to its falling apart, was calculated. The energies leave out the entropy that a gas loses on binding, and any solvent, so they don't by themselves say which density forms. ", "face": {"name": "bare Al(111)", "made": "The slab was cut from the bulk crystal, with 4 atomic layers. The lowest 2 are held at the bulk's places. It keeps the lattice constants of r²SCAN+rVV10, and was relaxed again in each layer's own cell.", "known_error": "This slab is thin: in single points with six more planes, three layers bound 0.05 to 0.14 eV (3 to 4%) more weakly, and their changes of work function were up to 0.1 eV (8%) more negative."}, "molecule": {"formula": "C₇HF₅O₂", "smiles": "OC(=O)c1c(F)c(F)c(F)c(F)c1F", "R": "pentafluorophenyl"}, "equation": "R–COOH → RCOO* + ½ H₂", "notation": "* marks what is on the face, and a negative energy is downhill from the clean face and the gas. A tilt is from the face's normal, and the thickness runs from the clean face's highest atom to each molecule's highest, both other than H, and is averaged over the cell's molecules. The change of work function is that of the vacuum level over the face, against that under the slab.", "layers": [{"molecules_per_nm²": 4.15, "area_per_molecule_Å²": 24.1, "molecules_in_the_cell": 2, "k_points": "4×9", "energy_of_the_equation_per_molecule_eV": {"rev-vdW-DF2": -2.31, "r²SCAN+rVV10": -2.4, "optB88-vdW": -2.66, "BEEF-vdW": -2.14}, "energy_per_area_in_rev-vdW-DF2_eV_per_nm²": -9.6, "change_of_work_function_eV": {"rev-vdW-DF2": 0.23, "r²SCAN+rVV10": 0.01, "optB88-vdW": 0.32, "BEEF-vdW": 0.33}, "work_function_of_the_clean_slab_eV": {"rev-vdW-DF2": 4.23, "r²SCAN+rVV10": 4.15, "optB88-vdW": 4.21, "BEEF-vdW": 4.27}, "tilt_of_each_tail_degrees": [7, 5], "thickness_Å": 8.3, "each_molecule's_bonds_to_the_face_Å": ["O–Al 1.89, O–Al 1.90", "O–Al 1.89, O–Al 1.90"], "packings_relaxed_with_the_potential": 80, "DFT's_other_packings_above_it_eV_per_molecule": [0.03, 0.04]}, {"molecules_per_nm²": 3.63, "area_per_molecule_Å²": 27.6, "molecules_in_the_cell": 2, "k_points": "4×8", "energy_of_the_equation_per_molecule_eV": {"rev-vdW-DF2": -2.28, "r²SCAN+rVV10": -2.35, "optB88-vdW": -2.59, "BEEF-vdW": -2.19}, "energy_per_area_in_rev-vdW-DF2_eV_per_nm²": -8.3, "change_of_work_function_eV": {"rev-vdW-DF2": 0.11, "r²SCAN+rVV10": -0.1, "optB88-vdW": 0.2, "BEEF-vdW": 0.21}, "work_function_of_the_clean_slab_eV": {"rev-vdW-DF2": 4.24, "r²SCAN+rVV10": 4.16, "optB88-vdW": 4.21, "BEEF-vdW": 4.28}, "tilt_of_each_tail_degrees": [10, 3], "thickness_Å": 8.3, "each_molecule's_bonds_to_the_face_Å": ["O–Al 1.90, O–Al 1.91", "O–Al 1.90, O–Al 1.91"], "packings_relaxed_with_the_potential": 80, "DFT's_other_packings_above_it_eV_per_molecule": [0.01, 0.07]}, {"molecules_per_nm²": 2.9, "area_per_molecule_Å²": 34.4, "molecules_in_the_cell": 1, "k_points": "6×9", "energy_of_the_equation_per_molecule_eV": {"rev-vdW-DF2": -2.13, "r²SCAN+rVV10": -2.09, "optB88-vdW": -2.42, "BEEF-vdW": -2.01}, "energy_per_area_in_rev-vdW-DF2_eV_per_nm²": -6.2, "change_of_work_function_eV": {"rev-vdW-DF2": 0.04, "r²SCAN+rVV10": -0.16, "optB88-vdW": 0.11, "BEEF-vdW": 0.13}, "work_function_of_the_clean_slab_eV": {"rev-vdW-DF2": 4.22, "r²SCAN+rVV10": 4.14, "optB88-vdW": 4.2, "BEEF-vdW": 4.26}, "tilt_of_each_tail_degrees": [22], "thickness_Å": 8.1, "each_molecule's_bonds_to_the_face_Å": ["O–Al 1.91, O–Al 1.91"], "packings_relaxed_with_the_potential": 59, "DFT's_other_packings_above_it_eV_per_molecule": [0.01, 0.01]}], "between_the_densities": {"molecules_per_nm²_with_the_lowest_energy_per_molecule": {"rev-vdW-DF2": 4.15, "r²SCAN+rVV10": 4.15, "optB88-vdW": 4.15, "BEEF-vdW": 3.63}, "one_density_is_within_0.05_eV_of_the_lowest_in_every_method": false, "energy_of_each_added_molecule_eV": {"from 2.90 to 3.63 per nm²": {"rev-vdW-DF2": -2.9, "r²SCAN+rVV10": -3.4, "optB88-vdW": -3.3, "BEEF-vdW": -2.9}, "from 3.63 to 4.15 per nm²": {"rev-vdW-DF2": -2.5, "r²SCAN+rVV10": -2.7, "optB88-vdW": -3.1, "BEEF-vdW": -1.7}}, "note": "An added molecule's energy is a small difference between two layers, which magnifies their errors several times."}, "structure_of_one_layer": {"molecules_per_nm²": 3.63, "cell_Å": [[-2.82, 9.77, 0.0], [-5.641, 0.0, 0.0], [0.0, 0.0, 36.0]], "atoms_Å": ["Al -7.05 8.96 1.00 held", "Al -5.64 8.14 3.30 held", "Al -4.22 7.32 5.64", "Al -2.93 6.48 8.32", "Al -5.64 1.63 1.00 held", "Al -4.23 0.81 3.30 held", "Al -2.83 -0.01 5.62", "Al -4.28 8.90 7.94", "Al -1.41 4.07 1.00 held", "Al -5.64 3.26 3.30 held", "Al -4.26 2.45 5.62", "Al -2.87 1.60 7.91", "Al -2.82 6.51 1.00 held", "Al -7.05 5.70 3.30 held", "Al -5.67 4.89 5.62", "Al -4.34 4.05 7.93", "Al -4.23 8.96 1.00 held", "Al -2.82 8.14 3.30 held", "Al -7.09 7.36 5.63", "Al -5.72 6.51 7.92", "Al -2.82 1.63 1.00 held", "Al -1.41 0.81 3.30 held", "Al 0.02 0.03 5.70", "Al -7.07 8.93 8.30", "Al -4.23 4.07 1.00 held", "Al -2.82 3.26 3.30 held", "Al -1.40 2.46 5.64", "Al -5.69 1.62 8.28", "Al -5.64 6.51 1.00 held", "Al -4.23 5.70 3.30 held", "Al -2.80 4.91 5.70", "Al -1.48 4.03 8.27", "O -7.23 4.28 10.15", "C -7.72 5.29 10.77", "O -8.39 6.23 10.20", "C -7.48 5.39 12.23", "C -6.37 4.77 12.83", "F -5.45 4.10 12.11", "C -6.14 4.85 14.20", "F -5.06 4.25 14.74", "C -7.02 5.56 15.02", "F -6.80 5.65 16.34", "C -8.13 6.19 14.45", "F -8.99 6.87 15.23", "C -8.35 6.11 13.08", "F -9.46 6.71 12.60", "O -7.24 9.17 10.18", "C -7.86 10.13 10.77", "O -8.42 11.10 10.16", "C -7.94 10.10 12.25", "C -6.99 9.42 13.03", "F -5.94 8.78 12.47", "C -7.06 9.40 14.42", "F -6.12 8.74 15.14", "C -8.10 10.06 15.08", "F -8.17 10.03 16.42", "C -9.06 10.73 14.33", "F -10.08 11.36 14.96", "C -8.98 10.75 12.94", "F -9.98 11.39 12.29"]}, "run_times": ["rev-vdW-DF2 relaxation of a molecule in VASP, with the learned potential PET-MAD-S choosing the steps, 2 runs (15 atoms): 304 to 451 s each on 32 vCPUs (AMD EPYC).", "single points of a molecule in VASP, in rev-vdW-DF2, optB88-vdW, BEEF-vdW (15 atoms): 378 s on 32 vCPUs (AMD EPYC).", "single points of a molecule in VASP, in r²SCAN+rVV10 (15 atoms): 400 s on 32 vCPUs (AMD EPYC).", "rev-vdW-DF2 relaxation of a molecule in VASP, with the learned potential PET-MAD-S choosing the steps (2 atoms): 160 s on 8 vCPUs (AMD EPYC).", "single points of a molecule in VASP, in rev-vdW-DF2, optB88-vdW, BEEF-vdW (2 atoms): 206 s on 8 vCPUs (AMD EPYC).", "single points of a molecule in VASP, in r²SCAN+rVV10 (2 atoms): 183 s on 8 vCPUs (AMD EPYC).", "search over packings with the learned potential PET-MAD-S and D3, 2 runs (56 to 60 atoms): 235 to 246 s each on 32 vCPUs (AMD EPYC).", "rev-vdW-DF2 relaxation in VASP, with the learned potential PET-MAD-S choosing the steps, 6 runs (56 to 60 atoms): 634 to 1,991 s each on 32 vCPUs (AMD EPYC, Intel Xeon).", "rev-vdW-DF2 relaxation in VASP, with the learned potential PET-MAD-S choosing the steps, 12 runs (20 to 34 atoms): 410 to 3,083 s each on 16 vCPUs (AMD EPYC, Intel Xeon).", "single points in VASP, in rev-vdW-DF2, optB88-vdW, BEEF-vdW, 5 runs (56 to 60 atoms): 1,571 to 2,210 s each on 32 vCPUs (AMD EPYC).", "single points in VASP, in rev-vdW-DF2, optB88-vdW, BEEF-vdW, 7 runs (20 to 34 atoms): 625 to 1,251 s each on 16 vCPUs (AMD EPYC, Intel Xeon).", "single points in VASP, in r²SCAN+rVV10, 6 runs (20 to 60 atoms): 591 to 2,790 s each on 32 vCPUs (AMD EPYC, Intel Xeon).", "single points in VASP, in rev-vdW-DF2, with spin, 2 runs (56 to 60 atoms): 403 to 558 s each on 32 vCPUs (AMD EPYC).", "search over packings with the learned potential PET-MAD-S and D3 (34 atoms): 145 s on 16 vCPUs (Intel Xeon).", "single points in VASP, in rev-vdW-DF2, with spin (34 atoms): 464 s on 16 vCPUs (AMD EPYC)."]}